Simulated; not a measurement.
{"material": "amorphous As₃₄Se₆₆", "family": "chalcogenide glasses", "design": {"Ge": 0, "As": 34, "Sb": 0, "Si": 0, "Ga": 0, "chalcogens": {"Se": 100}}, "nominal_atomic_percent": {"As": 34, "Se": 66.0}, "method": "One small cell of this glass, which a learned potential quenched from the melt. r²SCAN-D3 in the DFT code relaxed the atoms without spin, in a cell whose volume the potential had set, and HSE06 was run on the result. A gap lies between a cell's highest filled and lowest empty levels at Γ. The gap without tail states leaves about four orbitals per hundred atoms out of each band. The formation energy is from the elements' crystals, with no correction. The quench is many orders of magnitude faster than any real melt's, and the glass has no hydrogen or pores, so a deposited film may be denser or lighter. This composition may crystallise or unmix when it is really melted. In tests r²SCAN-D3 lowered the potential's resting cells by 20 to 75 meV/atom, so the potential's structures are approximate.", "check_against_measurements": "None of these values has been checked against measurements.", "atoms_in_the_cell": {"As": 28, "Se": 54}, "shows_crystalline_order": false, "formation_energy_ev_per_atom": -0.015, "r2scan_gap_ev": 1.21, "r2scan_gap_without_tail_states_ev": 1.612, "hse06_gap_ev": 1.776, "hse06_gap_without_tail_states_ev": 2.166, "relaxation": {"converged": true, "steps": 50, "energy_change_ev": -2.227, "largest_force_left_ev_per_angstrom": 0.042}, "structure_from_the_learned_potential": {"cubic_cell_side_angstrom": 13.555, "positions_angstrom": {"As": [[3.045, 10.272, 10.999], [11.268, 8.43, 7.297], [0.396, 13.497, 7.718], [2.752, 6.96, 9.721], [3.751, 5.532, 1.781], [2.393, 4.354, 4.562], [8.689, 11.889, 1.88], [2.928, 13.373, 12.19], [10.335, 8.164, 11.805], [11.123, 1.428, 6.69], [6.002, 8.348, 2.461], [8.051, 7.549, 8.66], [1.62, 2.758, 0.805], [12.917, 12.791, 0.016], [6.133, 5.921, 8.383], [3.822, 10.68, 5.456], [9.518, 9.624, 4.537], [1.304, 8.231, 6.29], [3.24, 3.995, 8.029], [12.434, 11.578, 5.335], [7.277, 10.93, 10.368], [10.438, 5.069, 12.687], [6.161, 5.665, 4.507], [5.362, 11.858, 1.928], [10.35, 0.331, 11.781], [12.817, 4.011, 3.089], [10.78, 1.882, 1.558], [9.537, 3.904, 4.574]], "Se": [[6.965, 9.043, 7.097], [3.191, 6.847, 6.837], [8.777, 13.242, 8.505], [13.128, 0.5, 5.429], [9.509, 1.671, 3.613], [12.536, 11.543, 7.736], [8.023, 5.454, 12.79], [5.858, 2.594, 6.224], [8.999, 1.232, 0.031], [10.837, 6.144, 10.573], [3.492, 4.019, 13.475], [1.907, 2.365, 3.206], [12.523, 1.256, 12.303], [10.695, 5.204, 2.897], [13.533, 4.506, 0.821], [3.439, 12.451, 10.028], [3.042, 12.911, 4.902], [9.36, 11.048, 9.15], [9.813, 9.763, 2.161], [13.312, 7.265, 7.922], [7.012, 11.151, 0.318], [1.515, 3.233, 6.526], [7.249, 4.052, 9.426], [7.954, 7.74, 12.292], [7.109, 13.361, 10.181], [9.585, 6.641, 7.049], [12.424, 1.484, 8.718], [0.524, 5.82, 4.089], [5.71, 10.368, 8.586], [7.783, 6.868, 3.18], [7.823, 2.807, 7.516], [2.56, 9.828, 3.573], [1.757, 12.008, 3.121], [1.895, 4.716, 9.867], [4.696, 0.792, 7.224], [11.462, 3.707, 6.041], [0.147, 8.504, 11.888], [4.559, 7.484, 4.245], [3.711, 1.828, 9.082], [2.223, 7.438, 12.163], [5.163, 0.689, 1.414], [7.048, 11.995, 3.667], [10.07, 11.913, 5.122], [2.93, 11.194, 13.229], [2.29, 10.239, 7.288], [0.672, 10.312, 10.498], [5.071, 7.155, 0.56], [5.045, 6.614, 10.421], [10.915, 11.718, 12.728], [5.214, 0.553, 12.622], [11.107, 7.083, 0.262], [12.055, 13.459, 2.159], [11.709, 8.599, 4.918], [5.478, 4.145, 2.775]]}}, "structure_relaxed_by_dft": {"cubic_cell_side_angstrom": 13.555, "positions_angstrom": {"As": [[2.117, 9.522, 11.036], [10.843, 8.803, 7.692], [13.401, 0.286, 8.163], [2.478, 5.958, 10.087], [4.513, 5.364, 1.996], [2.858, 5.379, 5.434], [9.086, 12.17, 1.706], [2.509, 12.447, 12.752], [10.225, 7.339, 10.885], [11.026, 2.099, 6.601], [6.471, 8.477, 2.31], [7.428, 7.931, 8.602], [2.528, 2.517, 0.912], [12.875, 12.701, 0.103], [5.802, 6.097, 7.997], [3.443, 10.775, 5.519], [9.18, 10.194, 4.561], [0.729, 8.483, 6.183], [3.427, 3.241, 8.288], [12.079, 11.9, 5.669], [6.609, 11.659, 10.508], [10.836, 4.808, 12.785], [6.903, 6.07, 4.655], [5.704, 11.657, 1.432], [10.224, 0.41, 11.866], [0.293, 3.894, 3.191], [11.152, 2.17, 1.564], [10.106, 4.618, 4.126]], "Se": [[6.636, 9.687, 7.107], [2.792, 7.417, 6.81], [8.441, 13.473, 8.386], [13.044, 0.817, 5.767], [9.833, 2.233, 3.576], [11.838, 11.945, 8.087], [8.48, 4.456, 12.43], [5.391, 2.16, 5.652], [9.219, 1.509, 0.215], [11.388, 5.323, 10.441], [4.44, 3.825, 0.169], [2.607, 2.632, 3.273], [12.564, 1.051, 12.188], [11.631, 5.421, 2.547], [0.639, 4.082, 0.825], [1.7, 11.929, 10.553], [3.045, 12.995, 4.625], [8.836, 11.445, 9.545], [10.113, 10.041, 2.356], [12.947, 7.654, 8.055], [7.632, 11.295, 13.543], [1.606, 3.814, 6.804], [7.086, 4.109, 8.591], [7.984, 6.503, 11.301], [6.776, 0.449, 10.069], [9.279, 6.952, 7.417], [12.061, 2.188, 8.799], [1.021, 6.054, 4.051], [5.201, 10.637, 8.677], [8.419, 7.305, 3.22], [7.436, 2.939, 6.604], [2.581, 9.853, 3.441], [1.558, 11.946, 2.954], [2.351, 3.537, 10.427], [4.884, 0.205, 6.87], [11.552, 4.339, 6.11], [0.258, 7.096, 12.878], [5.154, 7.718, 4.172], [3.228, 0.859, 8.493], [2.552, 6.814, 12.36], [5.215, 0.421, 0.873], [7.101, 12.298, 3.273], [9.791, 12.496, 5.167], [3.328, 10.179, 13.042], [1.478, 10.657, 6.994], [13.435, 9.263, 11.886], [5.705, 6.956, 0.621], [4.878, 6.314, 10.21], [10.75, 11.765, 12.825], [4.507, 0.212, 12.197], [10.761, 7.184, 13.267], [12.257, 0.097, 2.227], [11.279, 9.15, 5.331], [6.312, 4.253, 3.191]]}}, "run_times": ["a learned potential's quench at 0.5 K/ps in LAMMPS, 4 melts to a run, 4 runs (400 atoms): 4,982 to 5,496 s each on 4 vCPUs (AMD EPYC).", "a learned potential's quench of 6 small cells in LAMMPS (82 atoms): 190 s on 4 vCPUs (AMD EPYC).", "r²SCAN-D3 relaxation, 6 runs (78 to 82 atoms): 288 to 645 s each on 16 vCPUs (Intel Xeon).", "r²SCAN-D3 single point, 6 runs (78 to 82 atoms): 13 to 24 s each on 16 vCPUs (Intel Xeon).", "HSE06 single point, 6 runs (78 to 82 atoms): 35 to 101 s each on 16 vCPUs (Intel Xeon)."]}